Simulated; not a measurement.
{"series": "Reactions of Ti(CH3)Cl3 in the gas: abstraction at Ti–Cl", "what_changes": "the other molecule", "about": "These values are gathered from the members' own records, and the series may have further members that aren't given here. A pair of members is compared in the methods that have both. The methods disagree on it if two put it in opposite orders, each by more than any stated margin, and it's otherwise too close to tell if one is within that margin. Signs are counted likewise. A percentage is null where the mean size is within the margin. Agreement between methods doesn't show that they're right.", "quantities": [{"quantity": "the reaction's enthalpy at 298 K, in kJ/mol", "methods_and_checks": ["Single points in def2-TZVPD in PySCF, on ωB97X-D3(BJ) structures (or in a few cases ωB97X-V's) that the learned potential OrbMol-v2 proposed, with harmonic thermal terms. Each is one reaction of free molecules in the gas, which was listed by rule, and the pair may react faster in another way. Against measurements on small molecules, ωB97M-V missed three of our five marks. Its reaction enthalpies are off by 7 kJ/mol on average (8%) in 27 cases with no transition metal, which passed, and by 20 (24%) in 14 with one, which missed. Its 16 rates of abstraction are off threefold on average, which passed. Its 12 other rates are off twentyfold, and their changes between like cases by 106%, which missed. The worst are its only two of transition metals: Ti(NMe2)4 with NH3 is ten million times too slow, for no known reason, and Fe(CO)4 with H2, which changes spin, 20,000 times too fast. Its 20 activation energies are off by 7 kJ/mol (42%), which missed. In that order CCSD(T), which lacks that Ti case, is off by 6%, 16%, elevenfold, eightfold and 21%. Four more cases have no calculated rate. Nearly all the rates are of silanes and germanes, and none is of Mo, W, Ru, Rh or Ir, nor of an exchange between centres, a silylation, an addition to an oxo or a transfer of O."], "members": [{"member": "Ti(CH3)Cl3 + CH3 → Ti(CH3)Cl2 + CH3Cl", "ωB97M-V": 33.5, "PW6B95-D3(BJ)": 45.1, "PBE0-D3(BJ)": 51.5, "r²SCAN-D4": 98.6}, {"member": "Ti(CH3)Cl3 + H → Ti(CH3)Cl2 + HCl", "note": "Its own record has doubts.", "ωB97M-V": -42.8, "PW6B95-D3(BJ)": -28.9, "PBE0-D3(BJ)": -20.5, "r²SCAN-D4": 7.5}, {"member": "Ti(CH3)Cl3 + SiCl3 → Ti(CH3)Cl2 + SiCl4", "ωB97M-V": -75.8, "PW6B95-D3(BJ)": -50.2, "PBE0-D3(BJ)": -44.1, "r²SCAN-D4": -9.6}, {"member": "Ti(CH3)Cl3 + SiH3 → Ti(CH3)Cl2 + SiH3Cl", "note": "Its own record has doubts.", "ωB97M-V": -73.2, "PW6B95-D3(BJ)": -54.8, "PBE0-D3(BJ)": -44.7, "r²SCAN-D4": -9.8}], "agreement": {"margin": 4.0, "all methods": {"on_each_member's_sign": {"agree": 3, "disagree": 1}, "on_each_pair's_order": {"agree": 5, "disagree": 0, "too_close_to_tell": 1}}, "PW6B95-D3(BJ) against ωB97M-V": {"on_each_member's_sign": {"agree": 4, "disagree": 0}, "on_each_pair's_order": {"agree": 5, "disagree": 0, "too_close_to_tell": 1}, "mean_difference": 17.4, "mean_absolute_difference_as_percent_of_the_mean_size": 30.8, "mean_absolute_difference_in_changes_between_members_as_percent_of_their_mean_size": 13.0}, "PBE0-D3(BJ) against ωB97M-V": {"on_each_member's_sign": {"agree": 4, "disagree": 0}, "on_each_pair's_order": {"agree": 5, "disagree": 0, "too_close_to_tell": 1}, "mean_difference": 25.1, "mean_absolute_difference_as_percent_of_the_mean_size": 44.6, "mean_absolute_difference_in_changes_between_members_as_percent_of_their_mean_size": 13.2}, "r²SCAN-D4 against ωB97M-V": {"on_each_member's_sign": {"agree": 3, "disagree": 1}, "on_each_pair's_order": {"agree": 5, "disagree": 0, "too_close_to_tell": 1}, "mean_difference": 61.2, "mean_absolute_difference_as_percent_of_the_mean_size": 108.7, "mean_absolute_difference_in_changes_between_members_as_percent_of_their_mean_size": 13.8}}}, {"quantity": "the enthalpy of the fastest path's highest saddle over the free reactants at 298 K, in kJ/mol", "methods_and_checks": ["Single points in def2-TZVPD in PySCF, on ωB97X-D3(BJ) structures (or in a few cases ωB97X-V's) that the learned potential OrbMol-v2 proposed, with harmonic thermal terms. Each is one reaction of free molecules in the gas, which was listed by rule, and the pair may react faster in another way. Against measurements on small molecules, ωB97M-V missed three of our five marks. Its reaction enthalpies are off by 7 kJ/mol on average (8%) in 27 cases with no transition metal, which passed, and by 20 (24%) in 14 with one, which missed. Its 16 rates of abstraction are off threefold on average, which passed. Its 12 other rates are off twentyfold, and their changes between like cases by 106%, which missed. The worst are its only two of transition metals: Ti(NMe2)4 with NH3 is ten million times too slow, for no known reason, and Fe(CO)4 with H2, which changes spin, 20,000 times too fast. Its 20 activation energies are off by 7 kJ/mol (42%), which missed. In that order CCSD(T), which lacks that Ti case, is off by 6%, 16%, elevenfold, eightfold and 21%. Four more cases have no calculated rate. Nearly all the rates are of silanes and germanes, and none is of Mo, W, Ru, Rh or Ir, nor of an exchange between centres, a silylation, an addition to an oxo or a transfer of O."], "members": [{"member": "Ti(CH3)Cl3 + CH3 → Ti(CH3)Cl2 + CH3Cl", "ωB97M-V": 64.0, "PW6B95-D3(BJ)": 47.0, "PBE0-D3(BJ)": 46.1, "r²SCAN-D4": 45.0}, {"member": "Ti(CH3)Cl3 + H → Ti(CH3)Cl2 + HCl", "note": "Its own record has doubts.", "ωB97M-V": 12.3, "PW6B95-D3(BJ)": 1.0, "PBE0-D3(BJ)": 2.8, "r²SCAN-D4": -8.8}, {"member": "Ti(CH3)Cl3 + SiCl3 → Ti(CH3)Cl2 + SiCl4", "ωB97M-V": 3.1, "PW6B95-D3(BJ)": -3.6, "PBE0-D3(BJ)": -3.3, "r²SCAN-D4": 5.0}, {"member": "Ti(CH3)Cl3 + SiH3 → Ti(CH3)Cl2 + SiH3Cl", "note": "Its own record has doubts.", "ωB97M-V": -7.7, "PW6B95-D3(BJ)": -17.3, "PBE0-D3(BJ)": -15.5, "r²SCAN-D4": -8.7}], "agreement": {"margin": 4.0, "all methods": {"on_each_member's_sign": {"agree": 2, "disagree": 1, "too_close_to_tell": 1}, "on_each_pair's_order": {"agree": 4, "disagree": 1, "too_close_to_tell": 1}}, "PW6B95-D3(BJ) against ωB97M-V": {"on_each_member's_sign": {"agree": 2, "disagree": 0, "too_close_to_tell": 2}, "on_each_pair's_order": {"agree": 6, "disagree": 0}, "mean_difference": -11.2, "mean_absolute_difference_as_percent_of_the_mean_size": 51.2, "mean_absolute_difference_in_changes_between_members_as_percent_of_their_mean_size": 14.5}, "PBE0-D3(BJ) against ωB97M-V": {"on_each_member's_sign": {"agree": 2, "disagree": 0, "too_close_to_tell": 2}, "on_each_pair's_order": {"agree": 6, "disagree": 0}, "mean_difference": -10.4, "mean_absolute_difference_as_percent_of_the_mean_size": 47.8, "mean_absolute_difference_in_changes_between_members_as_percent_of_their_mean_size": 16.1}, "r²SCAN-D4 against ωB97M-V": {"on_each_member's_sign": {"agree": 2, "disagree": 1, "too_close_to_tell": 1}, "on_each_pair's_order": {"agree": 4, "disagree": 1, "too_close_to_tell": 1}, "mean_difference": -9.8, "mean_absolute_difference_as_percent_of_the_mean_size": 49.4, "mean_absolute_difference_in_changes_between_members_as_percent_of_their_mean_size": 38.8}}}]}